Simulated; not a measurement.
{"formula": "RbSnPO4", "space_group": "P2_1/m", "property": "effective masses", "method": {"name": "r²SCAN without spin–orbit coupling or phonons, as the bare bands' conductivity masses, averaged over each edge's carriers at 300 K", "program": "The DFT code and BoltzTraP2 26.3.1", "known_error": "We have no test on bands as narrow as its holes', whose masses depend strongly on the functional, and whose real carriers often hop as small polarons, while in our tests the electrons' masses of 12 semiconductors were 8% off HSE06's."}, "notes": ["A carrier's mass is the harmonic mean over directions.", "The distance to the next band is the least at one k-point, among the states within 0.1 eV of the edge.", "Values are capped at 50 mₑ. A heavier mass is only rough, and the interpolation's noise can make it far too light.", "Coordinates of k are in the reciprocal axes of the conventional cell.", "The remaining notes are on the crystal's structure and ground state.", "The gap in r²SCAN is typically 20 to 30% too narrow, by our tests."], "values": {"electron_mass_mₑ": 1.0, "electron_masses_by_direction_mₑ": {"along a": 0.67, "along b": 0.68, "normal to the ab plane": "over 50"}, "electron_density_of_states_mass_mₑ": 3.6, "effective_density_of_conduction_states_at_300_K_per_cm3": 1.7e+20, "conduction_bottom_at": "near k = (0.5, 0.36, −0.02)", "distance_to_the_next_conduction_band_eV": 0.09, "hole_mass_mₑ": 3.6, "hole_masses_by_direction_mₑ": {"along a": 1.6, "along b": 5.3, "normal to the ab plane": "over 50"}, "hole_density_of_states_mass_mₑ": 6.8, "effective_density_of_valence_states_at_300_K_per_cm3": 4.5e+20, "valence_top_at": "Γ", "distance_to_the_next_valence_band_eV": 0.47}, "structure": {"cell": {"a": 6.915, "b": 5.461, "c": 7.969, "beta": 114.12}, "sites": [["Rb", "2e", 0.2353, 0.25, 0.0223], ["Sn", "2e", 0.2847, 0.25, 0.5414], ["P", "2e", 0.8011, 0.25, 0.2822], ["O", "2e", 0.9102, 0.25, 0.1524], ["O", "2e", 0.9601, 0.25, 0.4883], ["O", "4f", 0.3429, 0.5193, 0.7488]], "relaxed_in": "r²SCAN", "starting_structure": "a guess, made by putting other elements into another crystal's structure, and relaxing or resizing it with learned potentials"}, "ground_state": {"method": "r²SCAN", "program": "dft", "energy_above_hull_meV_per_atom": 0, "magnetic_order": "none"}, "notes_on_the_results": {"notes": ["The conduction band comes within 0.02 eV of its bottom at a point near k = (0.51, 0.38, −0.42) too.", "Electrons, whose edge lies at a point near k = (0.5, 0.36, −0.02): 0.67 mₑ along a, 0.68 along b and over 140 normal to the ab plane, with a harmonic mean of 1.01. Their band comes within 0.02 eV of that edge at a point near k = (0.51, 0.38, −0.42). Their density-of-states mass, with all bands and valleys, is 3.61 mₑ. At the edge's own wavevector, the next band lies 0.51 eV higher. Among the states within 0.1 eV of the edge, that vertical distance falls to about 0.09 eV.", "Holes, whose edge lies at Γ: 1.58 mₑ along a, 5.32 along b and 250 normal to the ab plane, with a harmonic mean of 3.63. Their density-of-states mass, with all bands and valleys, is 6.83 mₑ. At the edge's own wavevector, the next band lies 0.76 eV lower. Among the states within 0.1 eV of the edge, that vertical distance falls to about 0.47 eV."]}, "run_times": {"this_property": ["r²SCAN single point with band energies, 6 runs (14 atoms, 36 k-points): from 7 s (bands at 75 k-points) to 15 s (bands at 320 k-points) on 16 vCPUs (AMD EPYC), summing to 66 s.", "r²SCAN single point with band energies (14 atoms, 36 k-points, bands at 1 k-point): 8 s on 4 vCPUs (AMD EPYC).", "BoltzTraP2, band interpolation and Boltzmann transport (14 atoms, 4 bands, 643 irreducible k-points): 22 s on 4 vCPUs (Intel Xeon).", "Together these used 20 vCPU-minutes."]}}